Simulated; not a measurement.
{"series": "Adsorption of SiH(NMe2)3 on H-ended (100) faces", "what_changes": "the semiconductor", "about": "These values are gathered from the members' own records, and the series may have further members that aren't given here. A pair of members is compared in the methods that have both. The methods disagree on it if two put it in opposite orders, each by more than any stated margin, and it's otherwise too close to tell if one is within that margin. Signs are counted likewise. A percentage is null where the mean size is within the margin. Agreement between methods doesn't show that they're right.", "quantities": [{"quantity": "adsorption energy, in eV", "methods_and_checks": ["Plane-wave PAW DFT, with one adsorbate in a periodic slab's cell. A learned potential proposed the poses, r²SCAN+rVV10 relaxed the best, and the other functionals took its lowest structure, which they relaxed again on metals and left as it was elsewhere, so another form may be lower in them. Each value is for the lowest structure found in which the adsorbate stays whole, counted from the clean slab and the free adsorbate, and is negative for binding. A member that reacted in every start, or in effect in its lowest structure, is missing. Reactions weren't searched for and no barrier was calculated, so a member with no remark on a lower product may be only metastable too. Members can also differ in their cell, as each one's coverage shows, and unlike surfaces in their slab's thickness and in how fully they're ended."], "members": [{"member": "Si(100)-(2×1), with one H on each dimer atom", "note": "0.8 per nm²; no bond to the surface; its class is unchecked against measurements", "r²SCAN+rVV10": -0.56, "rev-vdW-DF2": -0.54, "RPBE-D3": -0.51, "HSE06-D3": -0.69, "ωB97M-V": -0.71}, {"member": "Si₀.₅Ge₀.₅(100)-(2×1), with one H on each dimer atom", "note": "0.8 per nm²; no bond to the surface; its class is unchecked against measurements", "r²SCAN+rVV10": -0.59, "rev-vdW-DF2": -0.53, "RPBE-D3": -0.53, "HSE06-D3": -0.73, "ωB97M-V": -0.73}, {"member": "Ge(100)-(2×1), with one H on each dimer atom", "note": "0.8 per nm²; no bond to the surface; its class is unchecked against measurements", "r²SCAN+rVV10": -0.62, "rev-vdW-DF2": -0.54, "RPBE-D3": -0.55, "HSE06-D3": -0.77, "ωB97M-V": -0.76}], "agreement": {"margin": 0.05, "all methods": {"on_each_member's_sign": {"agree": 3, "disagree": 0}, "on_each_pair's_order": {"agree": 0, "disagree": 0, "too_close_to_tell": 3}}, "rev-vdW-DF2 against r²SCAN+rVV10": {"on_each_member's_sign": {"agree": 3, "disagree": 0}, "on_each_pair's_order": {"agree": 0, "disagree": 0, "too_close_to_tell": 3}, "mean_difference": 0.0533, "mean_absolute_difference_as_percent_of_the_mean_size": 9.0, "mean_absolute_difference_in_changes_between_members_as_percent_of_their_mean_size": null}, "RPBE-D3 against r²SCAN+rVV10": {"on_each_member's_sign": {"agree": 3, "disagree": 0}, "on_each_pair's_order": {"agree": 0, "disagree": 0, "too_close_to_tell": 3}, "mean_difference": 0.06, "mean_absolute_difference_as_percent_of_the_mean_size": 10.2, "mean_absolute_difference_in_changes_between_members_as_percent_of_their_mean_size": null}, "HSE06-D3 against r²SCAN+rVV10": {"on_each_member's_sign": {"agree": 3, "disagree": 0}, "on_each_pair's_order": {"agree": 1, "disagree": 0, "too_close_to_tell": 2}, "mean_difference": -0.14, "mean_absolute_difference_as_percent_of_the_mean_size": 23.7, "mean_absolute_difference_in_changes_between_members_as_percent_of_their_mean_size": null}, "ωB97M-V against r²SCAN+rVV10": {"on_each_member's_sign": {"agree": 3, "disagree": 0}, "on_each_pair's_order": {"agree": 0, "disagree": 0, "too_close_to_tell": 3}, "mean_difference": -0.143, "mean_absolute_difference_as_percent_of_the_mean_size": 24.3, "mean_absolute_difference_in_changes_between_members_as_percent_of_their_mean_size": null}}}]}